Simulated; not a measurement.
{"series": "On the (111) face of a bixbyite oxide, SiBr₄ converts the oxide: a metal atom leaves with Br ligands, and the rest of the reagent stays", "what_changes": "the compound", "about": "These values are gathered from the members' own records, and the series may have further members that aren't given here. A pair of members is compared in the methods that have both. The methods disagree on it if two put it in opposite orders, each by more than any stated margin, and it's otherwise too close to tell if one is within that margin. Signs are counted likewise. A percentage is null where the mean size is within the margin. Agreement between methods doesn't show that they're right.", "quantities": [{"quantity": "the energy of the conversion, in eV", "methods_and_checks": ["A model of a step in thermal atomic layer etching. Materials and reagents are varied systematically, so this pair needn't be a known or workable etch. Each value is the energy of its equation's right side less the left, so a large positive one is a very unfavourable step. What isn't in square brackets is a gas. Each gas is the one written molecule, though some would condense or form dimers, as those of Al and Ga do strongly. A conversion counts from the free reagent and the bare surface, so it includes the binding of all that stays. The merely adsorbed reagent may lie far lower, so a negative value doesn't show that the oxide is etched. Plane-wave PAW DFT, with no zero-point terms. Learned potentials proposed the structures, r²SCAN+rVV10 converged them, and any other method is a single point on those. RPBE has no dispersion term, so can put a state that dispersion binds, as it does a large adsorbed molecule, far too high. This sort of step hasn't been checked against measurements on surfaces. With two or more ligands on the atom, one search alone can miss a far lower form. "], "members": [{"member": "In₂O₃", "note": "[surface] + SiBr₄ → [converted surface, 1 Br] + InBr₃.", "r²SCAN+rVV10": -2.93, "HSE06-D3(BJ)": -3.05, "rev-vdW-DF2": -2.86, "RPBE": -2.68, "ωB97M-V": -3.16}, {"member": "Y₂O₃", "note": "[surface] + SiBr₄ → [converted surface, 1 Br] + YBr₃.", "r²SCAN+rVV10": -2.37, "HSE06-D3(BJ)": -2.28, "rev-vdW-DF2": -1.96, "RPBE": -1.97, "ωB97M-V": -2.51}], "agreement": {"margin": 0.03, "all methods but RPBE": {"on_each_member's_sign": {"agree": 2, "disagree": 0}, "on_each_pair's_order": {"agree": 1, "disagree": 0}}, "all methods": {"on_each_member's_sign": {"agree": 2, "disagree": 0}, "on_each_pair's_order": {"agree": 1, "disagree": 0}}, "HSE06-D3(BJ) against r²SCAN+rVV10": {"on_each_member's_sign": {"agree": 2, "disagree": 0}, "on_each_pair's_order": {"agree": 1, "disagree": 0}, "mean_difference": -0.015, "mean_absolute_difference_as_percent_of_the_mean_size": 4.0, "mean_absolute_difference_in_changes_between_members_as_percent_of_their_mean_size": 37.5}, "rev-vdW-DF2 against r²SCAN+rVV10": {"on_each_member's_sign": {"agree": 2, "disagree": 0}, "on_each_pair's_order": {"agree": 1, "disagree": 0}, "mean_difference": 0.24, "mean_absolute_difference_as_percent_of_the_mean_size": 9.1, "mean_absolute_difference_in_changes_between_members_as_percent_of_their_mean_size": 60.7}, "ωB97M-V against r²SCAN+rVV10": {"on_each_member's_sign": {"agree": 2, "disagree": 0}, "on_each_pair's_order": {"agree": 1, "disagree": 0}, "mean_difference": -0.185, "mean_absolute_difference_as_percent_of_the_mean_size": 7.0, "mean_absolute_difference_in_changes_between_members_as_percent_of_their_mean_size": 16.1}, "RPBE against r²SCAN+rVV10": {"on_each_member's_sign": {"agree": 2, "disagree": 0}, "on_each_pair's_order": {"agree": 1, "disagree": 0}, "mean_difference": 0.325, "mean_absolute_difference_as_percent_of_the_mean_size": 12.3, "mean_absolute_difference_in_changes_between_members_as_percent_of_their_mean_size": 26.8}}}]}